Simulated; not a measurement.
{"property": "nucleation of a metal on a surface: a small cluster, flat against heaped", "metal": "In", "atoms": 3, "substrate": "bare cubic TaN(100), distorted", "series": ["In clusters on bare cubic TaN(100), distorted, by the number of atoms", "Clusters of 3 atoms on bare cubic TaN(100), distorted, by the metal", "Clusters of 3 In atoms, by the substrate"], "slab": "The slab was cut from the bulk crystal, with 3 atomic layers. The lowest is held at the bulk's places. Its cell has 96 atoms. Real cubic TaN has vacancies. This perfect, thin slab distorts, which in r²SCAN+rVV10 lifts one top N in four and lowers the energy by about 0.17 eV for each top Ta. That pattern is this cell's, not a measured one, and another functional or an adsorbate can change it. ", "method": "Plane-wave PAW DFT, with a dipole correction, a 3×3 k-mesh and 0.15 eV of Gaussian smearing, from which the energies are extrapolated to none. PBEsol (cutoff 510 eV) chose the structures. r²SCAN+rVV10 (510 eV) and RPBE (510 eV) relaxed those again wherever they give a value, with no wider search. All are on r²SCAN+rVV10's lattice. In the DFT code each final energy had a search for lower electronic states with collinear spins, which doesn't try every magnetic order. There is no spin–orbit, zero-point or thermal term, and no vibrations were calculated. The free atom is in each method's lowest state, which needn't be the real atom's.", "search": "The learned potentials PET-MAD-S v1.6.0 and PET-OMat-S v1.0.0 (with D3) and a third one relaxed 370 random, grown and altered starts, and any that split or came within 4.3 Å of its periodic image was dropped. PBEsol at 450 eV on a 2×2 k-mesh shifted off Γ began to relax 9 of their low structures, and went on with 4, of which 2 had the full settings. A potential also chose some of the relaxations' steps, but every structure here ends on DFT's own forces (at most 0.06 eV/Å, or 0.08 in the other relaxed methods).", "definitions": "A cluster is heaped if an atom sits on top of others, or stands over 1.2 Å above one and clearly further from the slab, so an upright one counts. Any other is called flat, and can be tilted, puckered or even three-dimensional. Either may be a saddle. One under which a bond of the slab has parted counts apart, as reacted. Reactions, alloying and defects weren't searched for. But for their difference, the energies are of the lower of flat and heaped, and a positive binding is a gain.", "known_errors": "This method missed our own marks against measurements. In r²SCAN+rVV10, dimers' binding on metals had a median error of 47% (0.09 eV; always guessing the measured median gives 34%), too strong in 6 of 14, with the right sign in 10 of 11 changes over 0.1 eV. Lone atoms' binding, nearly all on metals, had a median error of 26% (0.53 eV; always guessing the measured median gives 15%), too strong in 21 of 26, with the right sign in 48 of 62 changes over 0.1 eV. Whether the flat cluster of six is the lower gave the observed wetting in 50 of 59 pairs, and wrongly said 'wets' in 9 and 'does not wet' in 0, while guessing that metals alone are wetted gets 50. No nitride, silica or passivated face was among these. A search of twice the effort from another seed, on 25 random pairs of this sort, ended over 0.1 eV lower for 8 of 129 structures and as much higher for 1 (by at most 1.2 eV, or 11% of that one's binding against free atoms). It found 6 forms that the first hadn't, and missed 3. With a denser mesh (and a metal one layer thicker) or a wider sheet, the binding per atom of 12 clusters of four against free atoms moved by at most 0.09 eV (2%). Heaped less flat moved by at most 0.11 eV (10% of its mean size), but for one case whose new search missed the lowest heap, by 2.0 eV.", "doubts": ["Some of these results are doubtful; see the notes after them."], "energies_eV": {"binding per atom, against lone adatoms": {"PBEsol": 0.26, "r²SCAN+rVV10": 0.24, "RPBE": 0.22}, "binding of the last atom, against a lone adatom": {"PBEsol": 0.32, "r²SCAN+rVV10": 0.43, "RPBE": 0.26}, "binding per atom, against free atoms": {"PBEsol": 2.69, "r²SCAN+rVV10": 2.7, "RPBE": 1.86}}, "agreement_on_the_sign": {"binding per atom, against lone adatoms": "all 3 methods agree"}, "forms_not_found": {"heaped": "The potentials' search gave no heaped structure, so DFT tried none."}, "structures_in_PBEsol": {"surface_cell_ang": [[12.41, 0.0], [0.0, 12.41]], "flat": {"shape": "a line", "raised_atoms": 0, "distances_between_neighbours_ang": [3.15, 3.15], "each_atom's_nearest_in_the_slab_ang": ["N 2.39", "N 2.37", "N 2.39"], "heights_over_the_clean_slab's_highest_atom_but_H_ang": [2.02, 2.0, 2.02], "largest_move_of_a_slab_atom_but_H_ang": 0.15, "bader_charge_e": 0.21, "atoms'_Hirshfeld_moments_muB": [0.0, 0.0, 0.0], "moment_of_the_cell_muB": 0.0, "work_function_eV": 3.74, "binding_within_the_cluster_lifted_off_and_frozen_eV": 2.95, "binding_of_that_frozen_cluster_to_the_slab_eV": 5.11, "distance_to_its_periodic_image_ang": 6.1, "atoms_from_its_middle_ang": ["In -0.06 -3.15 0.01", "In 0.12 0.00 -0.02", "In -0.06 3.15 0.01"], "nearest_slab_atoms_ang": ["N 0.04 0.00 -2.38", "N -0.01 -3.07 -2.38", "N -0.01 3.07 -2.38", "Ta -1.63 4.74 -2.36", "Ta -1.63 -4.74 -2.37", "Ta 1.68 4.58 -2.36", "Ta 1.71 1.64 -2.36", "Ta 1.71 -1.64 -2.36", "Ta 1.68 -4.58 -2.36", "Ta -1.67 1.46 -2.35", "Ta -1.67 -1.46 -2.35"]}}, "lone_adatom": {"binding_against_the_free_atom_eV": {"PBEsol": 2.43, "r²SCAN+rVV10": 2.46, "RPBE": 1.64}, "in_PBEsol": {"each_atom's_nearest_in_the_slab_ang": ["N 2.33"], "heights_over_the_clean_slab's_highest_atom_but_H_ang": [1.93], "largest_move_of_a_slab_atom_but_H_ang": 0.18, "bader_charge_e": 0.03, "atoms'_Hirshfeld_moments_muB": [0.0], "moment_of_the_cell_muB": 0.0, "work_function_eV": 3.62}}, "free_atom's_unpaired_electrons": {"PBEsol": 1.0, "r²SCAN+rVV10": 1.0, "RPBE": 1.0}, "clean_slab_in_PBEsol": {"work_function_eV": 3.39}, "other_runs": "Those of the lone adatom, the clean slab and the other references are in this pair's record of two atoms, and each smaller cluster's in its own.", "notes_on_the_results": {"doubts": ["The clean slab is magnetic in r²SCAN+rVV10, which may be an artefact, and the energies there include whatever of that magnetism the metal quenches."]}, "run_times": ["relaxations with a learned potential, and not DFT, 3 runs (99 atoms): 1 to 18 s each on one shared H100.", "search for a cluster's structures on the learned potential PET-MAD-S v1.6.0 (99 atoms): 280 s on 8 vCPUs (Intel Xeon).", "search for a cluster's structures on the learned potential PET-OMat-S v1.0.0 (99 atoms): 268 s on 8 vCPUs (AMD EPYC).", "PBEsol points of a first look at a cluster, in the DFT code, 5 runs (99 atoms): 128 to 200 s each on 8 vCPUs (AMD EPYC, AMD EPYC 9755, Intel Xeon).", "PBEsol points of a first look at a cluster (first steps chosen on PET-MAD-S v1.6.0, corrected to them), in the DFT code (99 atoms): 198 s on 8 vCPUs (AMD EPYC 9755).", "PBEsol points of a first look at a cluster (first steps chosen on PET-OMat-S v1.0.0, corrected to them), in the DFT code, 3 runs (99 atoms): 127 to 354 s each on 8 vCPUs (AMD EPYC, AMD EPYC 9755, Intel Xeon).", "PBEsol points that relax a cluster (first steps chosen on PET-OMat-S v1.0.0, corrected to them), in the DFT code, 2 runs (99 atoms): 115 to 210 s each on 8 vCPUs (AMD EPYC).", "PBEsol points that relax a cluster, with the search for lower states (first steps chosen on PET-OMat-S v1.0.0, corrected to them), in the DFT code (99 atoms): 977 s on 32 vCPUs (AMD EPYC).", "PBEsol points that relax a cluster, with the search for lower states, in the DFT code (99 atoms): 489 s on 32 vCPUs (AMD EPYC).", "r²SCAN+rVV10 points that relax a cluster, with the search for lower states (first steps chosen on PET-OMat-S v1.0.0, corrected to them), in the DFT code (99 atoms): 5,534 s on 32 vCPUs (AMD EPYC).", "RPBE points that relax a cluster, with the search for lower states (first steps chosen on PET-OMat-S v1.0.0, corrected to them), in the DFT code (99 atoms): 3,566 s on 32 vCPUs (Intel Xeon).", "PBEsol single points of a cluster lifted off its slab, with the search for lower states, in the DFT code (3 atoms): 27 s on 8 vCPUs (AMD EPYC 9755)."]}